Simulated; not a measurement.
{"formula": "NaCmF4", "space_group": "P3", "property": "orbital make-up of the electronic states", "method": {"name": "r²SCAN, with Löwdin's projections of the states", "program": "our DFT code", "known_error": "In our tests on 61 crystals, our DFT code and VASP agreed within 0.05 eV on a centre and 1 point on a share nine times in ten, but another choice of orbitals often changes a share by 10 to 60% of itself, and typically moves a centre by 0.1 eV, or by 0.3 for an early metal's d and 0.7 for a metal's p."}, "notes": ["Our DFT code projects the states on free atoms' orbitals, made orthogonal by Löwdin's method, and our own script averages over energy, so counts and shares are approximate.", "A shell's centre is the mean energy of the middle 80% of its filled states, over all its element's atoms, and its marks are the means around their 10% and 90% points. Its count includes its share of the bonds, so a formally empty shell has one too.", "What a shell has below the lowest energy that is counted, as in the 2s bands of N, O and F, is left out, so its count can be short.", "Energies are from the valence-band top, and states are counted down to −12 eV. A shell may have gaps between its marks, so its centre is a mean and needn't be a level. Weight in a distant band can pull a mark far out, and the centre too.", "In reality the 5f states of Cm are much changed by spin–orbit coupling and by correlation, which are left out, so their figures are only a rough guide.", "The shares of the highest filled and the lowest empty state are means over any states that are degenerate with them. Those within 0.3 eV can differ, since a flatter band nearby can outweigh that state.", "The rest of the states lies in shells that aren't named, such as most elements' outer s, or in no orbital, as between the atoms. Most metals' empty p shells aren't projected on, so their neighbours' counts and shares take in part of that weight.", "The d shell of Cm is wide enough to take in part of the neighbours' states, so its weight in the filled states can be too high.", "The remaining notes are on the crystal's structure and ground state.", "Nearly all the compounds of Cm from which the hull is built are copies of like elements' compounds, so a missing competing phase is likelier than usual.", "The gap of a halide in r²SCAN is typically 25 to 35% too narrow, by our tests.", "With spin–orbit coupling a gap in r²SCAN is usually too narrow, so it needn't be nearer the real one than the gap without.", "r²SCAN can choose the wrong magnetic order, or give one to a crystal that really has none."], "caution": "The crystal's structure or ground state is in some doubt; see the notes after the results.", "values": {"filled_shells": {"Cm 6d": {"electrons_per_atom": 0.9, "centre_eV": -4.08, "lower_mark_eV": -4.9, "upper_mark_eV": -2.7}, "Cm 5f": {"electrons_per_atom": 7.1, "centre_eV": -0.19, "lower_mark_eV": -1.5, "upper_mark_eV": 0.0}, "F 2p": {"electrons_per_atom": 5.6, "centre_eV": -3.25, "lower_mark_eV": -4.5, "upper_mark_eV": -2.3}}, "shares_within_0.3_eV_of_the_valence_band_top_percent": {"Cm 5f": 91, "F 2p": 8, "Cm 6d": 1}, "shares_within_0.3_eV_of_the_conduction_band_bottom_percent": {"Cm 5f": 97, "F 2p": 1, "Cm 6d": 1, "the rest": 1}, "shares_of_the_highest_filled_state_percent": {"Cm 5f": 87, "F 2p": 12, "Cm 6d": 1}, "shares_of_the_lowest_empty_state_percent": {"Cm 5f": 97, "Cm 6d": 1, "F 2p": 1, "the rest": 1}, "other_spins_edge_below_the_valence_band_top_eV": 0.05, "other_spins_edge_above_the_conduction_band_bottom_eV": 0.09, "top_and_bottom_have_opposite_spins": true}, "structure": {"cell": {"a": 6.07, "c": 7.401}, "sites": [["Na", "1a", 0, 0, 0], ["Na", "1a", 0, 0, 0.4962], ["Na", "1b", "1/3", "2/3", 0.1088], ["Cm", "1b", "1/3", "2/3", 0.6065], ["Cm", "1c", "2/3", "1/3", 0.3417], ["Cm", "1c", "2/3", "1/3", 0.856], ["F", "3d", 0.0748, 0.3753, 0.8388], ["F", "3d", 0.0763, 0.3793, 0.3696], ["F", "3d", 0.3951, 0.3079, 0.6002], ["F", "3d", 0.3947, 0.3045, 0.0997]], "relaxed_in": "r²SCAN", "starting_structure": "a guess, made by putting other elements into another crystal's structure, with its cell estimated from like compounds, by learned potentials and a fit to DFT's volumes"}, "ground_state": {"method": "r²SCAN", "program": "our DFT code", "energy_above_hull_meV_per_atom": 0, "magnetic_order": "ferrimagnetic", "kind_of_order_is_decided_in_this_method": false}, "notes_on_the_results": {"notes": ["The remaining notes are on the crystal's structure and ground state.", "The magnetic order is undecided, since the lowest states are too close to rank with confidence."]}, "run_times": {"this_property": ["Our DFT code, r²SCAN single point with density of states (18 atoms, 100 k-points, 968-point k-mesh for the density of states, spin-polarised): 3.0 min on 16 vCPUs (Intel Xeon)."]}}